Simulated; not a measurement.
{"material": "IrAl", "structure_type": "CsCl type", "space_group": "Pm-3m (221)", "method": "Plane-wave PAW DFT, on a perfect, fully ordered crystal. r²SCAN, PBEsol and RPBE each relaxed it at 0 K within its space group, and searched its primitive cell for a lower electronic or magnetic state. Each keeps its own lattice. The main method is r²SCAN, whose lattice and moments any further method takes, with no such search. Spin–orbit coupling is left out unless it's named. The values are thermal means at 295 K over the interpolated bands' Fermi surface, of both spins. ρλ is the resistivity times the mean free path if every state has the same path, and at equal specularity and reflection a lower one usually means that walls and grain boundaries cost less. Its mean is that of the mean conductivity. The ballistic conductance is per area of the named plane. Sheets are counted in the double-zone scheme where the space group sticks bands together. These values have no lab check of their own.", "conventional_cell_by_method": {"r²SCAN": {"a_A": 2.9936}, "PBEsol": {"a_A": 2.9892}, "RPBE": {"a_A": 3.0313}}, "primitive_cell_in_r²SCAN": {"vectors_A": [[2.9936, 0.0, 0.0], [0.0, 2.9936, 0.0], [0.0, 0.0, 2.9936]], "fractional_sites": [["Ir", 0.0, 0.0, 0.0], ["Al", 0.5, 0.5, 0.5]]}, "by_method": {"r²SCAN": {"rho_lambda_1e-16_ohm_m2": 24.0, "ballistic_conductance_1e15_S_m2": {"(001)": 0.324, "(110)": 0.308, "(111)": 0.31, "mean over all planes": 0.312}, "area_of_both_spins_per_A2": 12.7, "mean_speed_1e5_m_s": 9.31, "states_per_eV_and_atom": 0.181}, "PBEsol": {"rho_lambda_1e-16_ohm_m2": 22.8, "ballistic_conductance_1e15_S_m2": {"(001)": 0.342, "(110)": 0.323, "(111)": 0.326, "mean over all planes": 0.328}, "area_of_both_spins_per_A2": 13.4, "mean_speed_1e5_m_s": 9.03, "states_per_eV_and_atom": 0.194}, "RPBE": {"rho_lambda_1e-16_ohm_m2": 22.9, "ballistic_conductance_1e15_S_m2": {"(001)": 0.343, "(110)": 0.322, "(111)": 0.325, "mean over all planes": 0.328}, "area_of_both_spins_per_A2": 13.4, "mean_speed_1e5_m_s": 8.8, "states_per_eV_and_atom": 0.209}, "r²SCAN with spin–orbit coupling": {"rho_lambda_1e-16_ohm_m2": 25.4, "ballistic_conductance_1e15_S_m2": {"(001)": 0.306, "(110)": 0.291, "(111)": 0.293, "mean over all planes": 0.295}, "area_of_both_spins_per_A2": 12.0, "mean_speed_1e5_m_s": 8.2, "states_per_eV_and_atom": 0.185}, "LAK": {"rho_lambda_1e-16_ohm_m2": 26.5, "ballistic_conductance_1e15_S_m2": {"(001)": 0.292, "(110)": 0.282, "(111)": 0.282, "mean over all planes": 0.283}, "area_of_both_spins_per_A2": 11.5, "mean_speed_1e5_m_s": 9.11, "states_per_eV_and_atom": 0.176}, "TASK": {"rho_lambda_1e-16_ohm_m2": 24.2, "ballistic_conductance_1e15_S_m2": {"(001)": 0.32, "(110)": 0.307, "(111)": 0.308, "mean over all planes": 0.31}, "area_of_both_spins_per_A2": 12.6, "mean_speed_1e5_m_s": 10.1, "states_per_eV_and_atom": 0.165}, "HSE06": {"rho_lambda_1e-16_ohm_m2": 26.9, "ballistic_conductance_1e15_S_m2": {"(001)": 0.287, "(110)": 0.278, "(111)": 0.278, "mean over all planes": 0.279}, "area_of_both_spins_per_A2": 11.4, "mean_speed_1e5_m_s": 9.94, "states_per_eV_and_atom": 0.145}}, "mean_rho_lambda": {"range_across_methods_as_percent_of_their_mean": 16.0, "over_copper's_in_the_same_functional": {"r²SCAN": 3.65, "PBEsol": 3.5, "RPBE": 3.3, "r²SCAN with spin–orbit coupling": 3.86, "LAK": 4.02, "TASK": 3.68, "HSE06": 4.08}}, "sheets_in_r²SCAN_at_0_K_with_at_least_1_percent_of_the_area": [{"copies": 1, "form": "closed, around holes", "percent_of_the_area": 48.0, "mean_speed_1e5_m_s": 14.8}, {"copies": 3, "form": "closed, around electrons", "percent_of_the_area": 52.0, "mean_speed_1e5_m_s": 4.25}], "percent_of_the_projected_states_within_0.1_eV_of_the_Fermi_level_in_r²SCAN": {"Ir s": 3, "Ir p": 4, "Ir d": 75, "Al p": 17}, "run_times": ["r²SCAN relaxation of the crystal, with a search for lower electronic states, in the DFT code (2 atoms): 21 s on 16 vCPUs (AMD EPYC).", "PBEsol relaxation of the crystal, with a search for lower electronic states, in the DFT code (2 atoms): 9 s on 32 vCPUs (AMD EPYC).", "RPBE relaxation of the crystal, with a search for lower electronic states, in the DFT code (2 atoms): 10 s on 32 vCPUs (AMD EPYC).", "r²SCAN Fermi surface, in the DFT code (2 atoms): 7 s on 16 vCPUs (AMD EPYC).", "PBEsol Fermi surface, in the DFT code (2 atoms): 4 s on 16 vCPUs (AMD EPYC).", "RPBE Fermi surface, in the DFT code (2 atoms): 4 s on 16 vCPUs (AMD EPYC).", "r²SCAN with spin–orbit coupling Fermi surface, in the DFT code (2 atoms): 6 s on 16 vCPUs (AMD EPYC).", "LAK Fermi surface, in the DFT code (2 atoms): 5 s on 16 vCPUs (AMD EPYC).", "TASK Fermi surface, in the DFT code (2 atoms): 4 s on 16 vCPUs (AMD EPYC).", "HSE06 Fermi surface, in the DFT code (2 atoms): 6 s on 16 vCPUs (AMD EPYC)."]}